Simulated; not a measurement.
{"series": "Thermal ALD from TiI4 and Al(CH3)3", "what_changes": "the film or its face", "about": "These values are gathered from the members' own records, and the series may have further members that aren't given here. A pair of members is compared in the methods that have both. The methods disagree on it if two put it in opposite orders, each by more than any stated margin, and it's otherwise too close to tell if one is within that margin. Signs are counted likewise. A percentage is null where the mean size is within the margin. Agreement between methods doesn't show that they're right.", "quantities": [{"quantity": "the width of the film's window of self-limited growth up to 400 °C, in K (25 for each temperature in it)", "methods_and_checks": ["Our own mean-field simulations of thermal ALD on one face of the film, every 25 °C from 50 to 650 °C, with rate constants from plane-wave DFT: rev-vdW-DF2's structures and vibrations, and each functional's single points. Doses are 10 Pa of the precursor for 2 s and 100 Pa of each co-reactant for 10 s. optB88-vdW is close kin to rev-vdW-DF2, and RPBE has no dispersion, which can give a molecule a false barrier to landing. The model has only the film's own surface and buries free carbon only where a quantity says so, so it can miss the decomposition that ends a real window. It assumes that by-products never return, so that an uphill cycle can run, that a dose of Si or B limits itself, and that just one layer of a compound film can react in a cycle, and mixes freely. It also assumes that H and a co-reactant's own species don't crowd the precursor's, though in DFT's layers they do. Many windows rest on that, so a note gives rev-vdW-DF2's value with shared crowding where it differs. Each cycle has its own list of steps, whose choice can change a carbon-bearing precursor's growth hundreds of times, and decide whether there is any. A full layer can jam, since a step's products need their whole size in it, which can give a false lack of growth. Growth can be very sensitive to those sizes: making one residue 7% smaller cut one cycle's a hundredfold, and giving fragments that differ only in H their own sizes, in place of one, moved some onsets by over 200 K, in several functionals alike. Growth counts as the film's where it's near its composition, the precursor doesn't go on depositing with its residues, and no one foreign solid stays favoured, with over one atom a nm² of its foreign elements on the face, through all the doses (in unlimited growth, the precursor's) of the last cycle, or of most of the last ones where they swing. One usually is after some dose, so a real film may be impure. Growth doesn't count as self-limited where a longer dose of the precursor, or of a co-reactant with Al or Zn, was found to raise the deposit steeply, to several layers. All four functionals put every checked deposition from a halide, a carbonyl or RuO4 too far uphill, by about half of its enthalpy's mean size, so a lack of growth, or etching, may be false even where they agree. This model missed our pass mark against published processes (70% of each outcome right, and temperatures within 50 K, better than guessing their median and 75% in order). So did an earlier version, whose cases guided its changes. It ran at its own doses, on flat faces, and is fitted to no case, but wasn't built blind to any. Growth counted, self-limited or not, at any temperature that the paper tried, unless one foreign solid stayed favoured. The figures are rev-vdW-DF2's. Its new cases are too few for a pass. Of 6 processes that grew the metal, it grew it in 3, but all of those are just old cases with one more dose. In 6 that grew an oxide or a nitride, it grew no metal, but nothing else either. For 7 precursors, its temperatures of decomposition were a mean 219 K from the published ones (42% of the absolute temperature; +162 K with its sign), or 120 K (23%; +40 K) if their carbon can become graphite, against 85 K for guessing their median. Many of the published ones are only upper bounds, and one is disputed. On the old cases, which are no test of the changes, it grew the metal in 19 of the 24 that did (RPBE in 4, and rev-vdW-DF2 in 2 if every adsorbate crowds every other), and wrongly in 3 of the 11 that didn't. It was off by 78 K (16%; +58 K) in 18 lowest reported temperatures of growth, against 47 K for guessing, and by 267 K (50%; +255 K) in 8 of decomposition, or 126 K (24%; +37 K) with graphite, against 86 K. Temperatures outside 50 to 650 °C count as those ends, and without graphite 9 of the 15 precursors didn't decompose below 650 °C. Most of the processes that grew the metal burn the ligands of Ru, Rh or Ir, and none confirms the model's growth from a chloride, or of a silicide or an aluminide. The model also missed our pass mark on published processes for Co, Cu, Ni, Pt, W and four nitrides, with no silicide or aluminide among them. They were listed beforehand, but the model was then changed after runs on closely related cycles, and a few weren't calculated. In rev-vdW-DF2 it grew the metal in 13 of 15 that did (7 if every adsorbate crowds every other, and 4 in RPBE), though two of those were only a Cu precursor's own decomposition. The count stayed at 13 until more of nitrogen's steps were added, which made it 14, but that came after these results had been seen, so the gain is no test. It grew the metal in just 2 of 12 more that had been set aside as poorer tests. It grew a conducting nitride in 2 of 10 that did, and only from 450 °C. Of 28 that gave an oxide, another nitride or nothing, it wrongly grew the conductor in 11 (4 with that crowding), and nothing in 14. With O₂ or O₃ as the only co-reactant, all 12 processes of Co, Cu, Ni and W really gave oxides, but it gave the metal in 7. It was off by a mean 122 K (23% of the absolute temperature; +89 K with its sign) in 11 lowest reported temperatures of growth, most of all on the nitrides, against 79 K for guessing their median. In 11 temperatures of decomposition, many only bounds and none on Cu or Ni, it was off by 264 K (51%; +264 K), or 135 K (26%; +84 K) with graphite, against 66 K. Those figures count as 650 °C the 2 that didn't grow below that, and the 7 that didn't decompose (1 with graphite)."], "members": [{"member": "Al₃Ti(110)", "note": "TiI3 (which is assumed to be as volatile as TiBr3) leaves as fast as its vapour pressure in the model allows at 175 °C in rev-vdW-DF2; 200 to 275 °C in r²SCAN+rVV10; 200 to 225 °C in optB88-vdW. That rate is an upper bound, and the pressure can be several powers of ten off, so any etching, onset or end of growth there is unsure. Up to 400 °C the film is etched as TiI3 (which is assumed to be as volatile as TiBr3) in only some functionals (300 °C in r²SCAN+rVV10; 375 to 400 °C in optB88-vdW; 150 to 400 °C in RPBE), so that may be their error. In rev-vdW-DF2 at 275 to 400 °C a dose converts or removes nearly all of the main solid in the one layer within reach, so with a deeper reach it might go on. Near or below the simulated amounts of C*, DFT's layers rebuild the face or react, so their saturation is unsure, and a real face may go on reacting.", "rev-vdW-DF2": 0.0, "r²SCAN+rVV10": 0.0, "optB88-vdW": 0.0, "RPBE": 0.0}, {"member": "γ-TiAl(110)", "note": "TiI3 (which is assumed to be as volatile as TiBr3) leaves as fast as its vapour pressure in the model allows at 200 to 225 °C in r²SCAN+rVV10; 200 to 225 °C in optB88-vdW. That rate is an upper bound, and the pressure can be several powers of ten off, so any etching, onset or end of growth there is unsure. Near or below the simulated amounts of C*, DFT's layers rebuild the face or react, so their saturation is unsure, and a real face may go on reacting.", "rev-vdW-DF2": 0.0, "r²SCAN+rVV10": 0.0, "optB88-vdW": 0.0, "RPBE": 0.0}], "agreement": {"margin": 25.0, "all methods but RPBE": {"on_each_member's_sign": {"agree": 0, "disagree": 0, "too_close_to_tell": 2}, "on_each_pair's_order": {"agree": 0, "disagree": 0, "too_close_to_tell": 1}}, "all methods": {"on_each_member's_sign": {"agree": 0, "disagree": 0, "too_close_to_tell": 2}, "on_each_pair's_order": {"agree": 0, "disagree": 0, "too_close_to_tell": 1}}, "r²SCAN+rVV10 against rev-vdW-DF2": {"on_each_member's_sign": {"agree": 0, "disagree": 0, "too_close_to_tell": 2}, "on_each_pair's_order": {"agree": 0, "disagree": 0, "too_close_to_tell": 1}, "mean_difference": 0.0, "mean_absolute_difference_as_percent_of_the_mean_size": null, "mean_absolute_difference_in_changes_between_members_as_percent_of_their_mean_size": null}, "optB88-vdW against rev-vdW-DF2": {"on_each_member's_sign": {"agree": 0, "disagree": 0, "too_close_to_tell": 2}, "on_each_pair's_order": {"agree": 0, "disagree": 0, "too_close_to_tell": 1}, "mean_difference": 0.0, "mean_absolute_difference_as_percent_of_the_mean_size": null, "mean_absolute_difference_in_changes_between_members_as_percent_of_their_mean_size": null}, "RPBE against rev-vdW-DF2": {"on_each_member's_sign": {"agree": 0, "disagree": 0, "too_close_to_tell": 2}, "on_each_pair's_order": {"agree": 0, "disagree": 0, "too_close_to_tell": 1}, "mean_difference": 0.0, "mean_absolute_difference_as_percent_of_the_mean_size": null, "mean_absolute_difference_in_changes_between_members_as_percent_of_their_mean_size": null}}}]}